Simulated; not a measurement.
{"formula": "Na2HgGe2S6", "space_group": "Cc", "property": "orbital make-up of the electronic states", "method": {"name": "r²SCAN, with Löwdin's projections of the states", "program": "our DFT code", "known_error": "In our tests on 61 crystals, our DFT code and VASP agreed within 0.05 eV on a centre and 1 point on a share nine times in ten, but another choice of orbitals often changes a share by 10 to 60% of itself, and typically moves a centre by 0.1 eV, or by 0.3 for an early metal's d and 0.7 for a metal's p."}, "notes": ["Our DFT code projects the states on free atoms' orbitals, made orthogonal by Löwdin's method, and our own script averages over energy, so counts and shares are approximate.", "A shell's centre is the mean energy of the middle 80% of its filled states, over all its element's atoms, and its marks are the means around their 10% and 90% points. Its count includes its share of the bonds, so a formally empty shell has one too.", "Energies are from the valence-band top, and states are counted down to −17 eV. A shell may have gaps between its marks, so its centre is a mean and needn't be a level. Weight in a distant band can pull a mark far out, and the centre too.", "The shares of the highest filled and the lowest empty state are means over any states that are degenerate with them. Those within 0.3 eV can differ, since a flatter band nearby can outweigh that state.", "These states are calculated without spin–orbit coupling, which would split Hg 5d.", "The remaining notes are on the crystal's structure and ground state.", "The gap in r²SCAN is typically 20 to 30% too narrow, by our tests."], "caution": "Some of these results are doubtful; see the notes after them.", "values": {"filled_shells": {"Hg 5d": {"electrons_per_atom": 9.9, "centre_eV": -5.9, "lower_mark_eV": -6.4, "upper_mark_eV": -4.4}, "Ge 4s": {"electrons_per_atom": 1.2, "centre_eV": -9.99, "lower_mark_eV": -14.3, "upper_mark_eV": -6.0}, "Ge 4p": {"electrons_per_atom": 2.2, "centre_eV": null, "lower_mark_eV": null, "upper_mark_eV": -2.4}, "S 3p": {"electrons_per_atom": 4.8, "centre_eV": -2.04, "lower_mark_eV": -5.3, "upper_mark_eV": -0.4}}, "shares_within_0.3_eV_of_the_valence_band_top_percent": {"S 3p": 92, "Hg 5d": 5, "Ge 4p": 1, "the rest": 3}, "shares_within_0.3_eV_of_the_conduction_band_bottom_percent": {"S 3p": 36, "Ge 4s": 18, "Ge 4p": 6, "the rest": 40}, "shares_of_the_highest_filled_state_percent": {"S 3p": 92, "Hg 5d": 5, "Ge 4p": 1, "the rest": 3}, "shares_of_the_lowest_empty_state_percent": {"S 3p": 25, "Ge 4s": 12, "the rest": 63}}, "structure": {"cell": {"a": 7.329, "b": 12.736, "c": 11.669, "beta": 98.82}, "sites": [["Na", "4a", 0, 0.0107, 0], ["Na", "4a", 0.1082, 0.3004, 0.6392], ["Hg", "4a", 0.1686, 0.2501, 0.2887], ["Ge", "4a", 0.0418, 0.3617, 0.0136], ["Ge", "4a", 0.3566, 0.0237, 0.7657], ["S", "4a", 0.0948, 0.0544, 0.2759], ["S", "4a", 0.1128, 0.4334, 0.8492], ["S", "4a", 0.3058, 0.3426, 0.1274], ["S", "4a", 0.3471, 0.1857, 0.8193], ["S", "4a", 0.371, 0.2798, 0.4877], ["S", "4a", 0.391, 0.0008, 0.0774]], "relaxed_in": "r²SCAN", "starting_structure": "a guess, made by putting other elements into another crystal's structure, and relaxing or resizing it with learned potentials"}, "ground_state": {"method": "r²SCAN", "program": "our DFT code", "energy_above_hull_meV_per_atom": 2, "magnetic_order": "none"}, "notes_on_the_results": {"notes": ["Part of Ge 4p lies far down, among the s bands, which pull its lower mark down to −12.5 eV, and can pull its centre too, which comes out at −6.18 eV, so neither is given as a value.", "The rest of the states lies in shells that aren't named, such as most elements' outer s, or in no orbital, as between the atoms. At the conduction-band bottom it is so large that the named shells are a poor description. Most metals' empty p shells aren't projected on, so their neighbours' counts and shares take in part of that weight."]}, "run_times": {"this_property": ["Our DFT code, r²SCAN single point with density of states (22 atoms, 48 k-points, 405-point k-mesh for the density of states): 2.5 min on 16 vCPUs (Intel Xeon)."]}}